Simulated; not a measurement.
{"film": "amorphous In–Mg–Zn oxide (In:Mg:Zn = 3:1:2)", "atoms_in_a_cell": {"In": 36, "Mg": 12, "Zn": 24, "O": 90}, "method": "Plane-wave PAW calculations in our DFT code, on periodic amorphous cells of 52 to 72 metal atoms, which a learned potential quenched and r²SCAN relaxed. The other methods are single points there, and the nuclei are at rest. DD-PBE0 has 1/ε∞ of exact exchange, and HISS is a double range-separated hybrid. DD-RSH-CAM has Thomas and Fermi's range here, counting any filled outer d shells, which isn't fitted to ε(q) as the published method's is. In the gaps that share is 0.265 and that range 1.26 Å⁻¹, while for ε∞ DD-PBE0's share is 1.11 over r²SCAN's ε∞ of the cell. The structures are from the one k-point (¼, ¼, ¼), and the levels and masses from a 2×2×2 mesh that includes Γ. Permittivities are by perturbation theory, with the field on a shifted 2×2×2 mesh in r²SCAN, and at that one k-point in DD-PBE0, which lowered a hybrid's ε∞ by 1% in a cell of InGaZnO₄. The middle of the smooth cutoff is at 540 eV, or 510 in the hybrids and 570 in TASK, and the ageing's trials were at 330.", "film's_making": "The film is modelled by 6 cubic and periodic cells of 162 atoms, with no surface and no hydrogen of their own. They're fully oxidised (In at +3, Mg at +2, Zn at +2), so no cation dopes them, and they have no carriers. A learned potential cooled each from a melt, at 30 K/ps from 1,900 to 700 K, at no pressure. Its cations began mixed at random, and cells so small can't show whether they would separate. 1 more of this film's cells was dropped for beginning to crystallise. r²SCAN relaxed the cells to zero pressure, though a cube keeps a shear stress, mostly of 1 to 2 GPa, and aged them: it put a vacancy (neutral, and +2) or a proton at each O, or a hydride beside each metal atom, relaxed, undid that and relaxed again, and kept forms that were over 0.04 eV lower with no O–O or metal–metal bond. A wider search can still find lower ones. A sputtered or ALD film isn't made so, and its structure may differ.", "definitions": "The gap is from the highest filled level to the lowest empty one. The former is a localised tail state, so it isn't a Tauc gap. An edge's zero is the electrostatic potential within 0.5 Å of the O nuclei, less the free atom's, as a mean. It depends on the PAW datasets, so only changes between films in one method mean anything. Those aren't band offsets, since the zero moves with O's neighbours, as a core level does. The mass is the mean of three at the conduction band's minimum, with no carriers. The ions' part is harmonic and at fixed strain, and one soft mode can raise it greatly, so a film's is its cells' median. A metal atom is bonded to each O within 2.65 Å for In, 2.65 Å for Mg and 2.5 Å for Zn. The number of atoms that a state is spread over is the inverse of the sum of their shares' squares. Bragg strength is the mean of the three largest |⟨exp(ik·r)⟩|², and crystal-like atoms are counted by Steinhardt's q₆, each for the more ordered of the cations and the anions. A cell that passed 0.35 or 25% was dropped.", "known_errors": "The following tests are of the same methods in amorphous In–Ga–Zn oxides, and not in this film. In one cell of InGaZnO₄, Γ alone gave gaps within 0.05 eV (1.1%) of this mesh's in r²SCAN, TASK, HSE06, PBE0, DD-RSH-CAM and G₀W₀, and finer meshes raised r²SCAN's ε∞ by 0.4%. G₀W₀'s gap there, at Γ, was 21% wider from HSE06 than from r²SCAN. Before any ageing, eight cells of InGaZnO₄ that were three times as large had mean gaps at Γ 11 ± 4% narrower in r²SCAN and 7 ± 2% in HSE06 than eight of 168 atoms (with standard errors). So the gap isn't converged in size, probably since a larger cell holds a deeper tail state. In r²SCAN those cells were 1.3 ± 0.8% denser, and their mean bonds 0.1 to 0.2% longer. For ten cells drawn at random across the films, r²SCAN in VASP (at 600 eV, with its own PAW datasets) gave gaps at Γ 1.2 to 2.7% narrower than our DFT code's, and pressures of 0.8 to 1.1 GPa, which our DFT code's stiffnesses turn into 0.8 to 1.2% more volume. With harder datasets, at 750 eV and Γ alone, one of them had −0.6 GPa.", "lab_check": "Measured amorphous oxides with Sn, Si or Mg were compared with the nearest of our films, or with a mean of two. Films with W, Al, Hf or any other added cation weren't checked, nor were any masses, edges or permittivities. Four densities, of In–Si and In–Sn oxides, were 7.2% off in r²SCAN (root mean square), and their changes by 60% of the measured ones, which misses our bars of 5 and 50%. In–Si's three were 5 to 9% too high and In–Sn's 4% too low, but they were measured in different ways. With no bar set, ours were 16 and 21% denser than an ALD Sn–Zn oxide and SnO₂ from solution. The peaks of nine In–O, Sn–O and Zn–O bond lengths were 0.8% off (root mean square), within our bar of 2%. Against six measured gaps of oxides with Sn or Mg, HSE06's were 17 to 45% too narrow (31% on average), which misses our bar of 15%, r²SCAN's 63% and TASK's 36%, while DD-RSH-CAM's were on average 18% too wide. HISS's and DD-PBE0's were 12 and 15% off, either way (root mean squares). No method gave the changes from film to film better than guessing none, though the papers' ways of reading a gap differ by about as much as their films do. A measured gap is an extrapolated onset, which leaves out the tail states that set these.", "cell": 3, "structure_in_r²SCAN": {"cube's_side_Å": 12.7287, "positions_Å": ["In 0.886 10.342 10.877", "In 10.205 12.027 9.213", "In 1.063 12.256 8.308", "In 0.257 3.536 11.920", "In 10.330 0.876 6.708", "In 2.467 12.181 0.848", "In 5.243 7.192 0.667", "In 1.183 8.071 4.374", "In 2.430 11.851 4.703", "In 8.518 3.900 5.835", "In 5.984 10.053 5.434", "In 11.622 0.591 11.880", "In 1.962 8.374 0.741", "In 12.386 12.672 2.960", "In 8.085 5.927 1.084", "In 4.947 3.886 1.813", "In 10.549 7.846 11.874", "In 2.161 5.003 5.529", "In 9.306 6.492 8.375", "In 8.811 9.912 6.991", "In 4.073 9.647 3.003", "In 11.756 9.013 8.655", "In 7.878 0.022 5.240", "In 6.612 7.172 6.917", "In 7.463 8.075 3.410", "In 4.470 0.349 6.807", "In 8.601 2.879 9.155", "In 3.328 5.065 11.624", "In 9.933 10.523 3.937", "In 7.304 2.279 2.562", "In 5.381 10.266 12.341", "In 3.159 6.635 8.170", "In 9.185 2.544 12.699", "In 4.733 1.472 12.368", "In 10.382 7.580 5.431", "In 2.488 9.584 6.950", "Mg 11.031 7.989 2.216", "Mg 2.580 2.720 7.375", "Mg 9.993 1.677 3.530", "Mg 5.811 5.629 9.432", "Mg 3.875 8.391 10.465", "Mg 12.184 2.187 8.773", "Mg 5.501 2.225 9.238", "Mg 0.305 1.938 5.194", "Mg 2.178 5.278 2.094", "Mg 5.990 5.371 4.148", "Mg 2.088 1.552 10.528", "Mg 9.428 12.383 0.951", "Zn 3.719 2.827 4.397", "Zn 4.836 0.425 3.129", "Zn 7.668 0.451 10.996", "Zn 12.271 11.024 5.835", "Zn 5.274 10.101 8.631", "Zn 7.023 11.396 2.283", "Zn 6.679 3.875 11.730", "Zn 9.572 4.997 3.443", "Zn 11.983 5.790 0.919", "Zn 12.009 3.162 2.029", "Zn 7.216 7.381 10.978", "Zn 3.964 12.138 10.228", "Zn 5.177 4.218 6.700", "Zn 0.650 7.134 10.857", "Zn 12.266 5.531 4.185", "Zn 10.857 4.853 10.423", "Zn 2.038 2.335 1.559", "Zn 7.113 12.381 8.220", "Zn 11.996 10.461 1.083", "Zn 11.300 4.275 6.958", "Zn 8.482 9.522 0.756", "Zn 8.509 9.938 10.377", "Zn 1.107 4.650 9.107", "Zn 0.313 6.656 7.269", "O 3.749 8.697 8.359", "O 6.611 9.411 7.420", "O 11.269 7.370 7.481", "O 11.754 2.381 6.620", "O 4.554 10.285 10.412", "O 1.131 10.556 0.323", "O 0.878 4.034 1.138", "O 5.260 5.908 2.281", "O 7.279 7.982 1.329", "O 0.070 5.175 6.044", "O 4.711 3.753 12.449", "O 10.182 6.635 10.191", "O 10.293 1.408 8.873", "O 5.150 12.105 8.561", "O 1.166 6.656 9.047", "O 2.061 8.492 11.330", "O 9.061 1.372 1.814", "O 1.983 2.857 5.489", "O 8.919 10.986 2.191", "O 3.880 10.087 5.186", "O 4.051 6.322 10.165", "O 8.082 10.507 5.078", "O 10.078 6.559 0.786", "O 1.964 7.424 6.365", "O 1.974 3.827 10.693", "O 9.387 3.668 10.922", "O 9.864 9.831 8.875", "O 7.318 6.859 9.069", "O 4.170 4.689 5.106", "O 0.488 12.654 4.968", "O 3.497 11.663 2.771", "O 9.976 0.033 4.642", "O 6.861 5.075 6.000", "O 1.414 1.610 8.463", "O 11.334 4.901 2.616", "O 8.882 3.197 3.873", "O 4.114 1.411 10.342", "O 5.553 8.226 11.588", "O 9.332 4.401 7.831", "O 11.807 12.120 7.519", "O 10.533 9.288 0.697", "O 11.947 7.513 4.049", "O 6.823 0.285 3.403", "O 12.361 5.564 11.664", "O 8.572 8.617 11.595", "O 6.171 12.099 6.169", "O 1.151 9.988 5.366", "O 2.282 8.692 2.797", "O 7.247 1.340 9.147", "O 1.506 5.961 3.775", "O 8.886 12.027 7.335", "O 8.100 11.643 9.927", "O 2.475 4.648 7.691", "O 4.155 9.078 0.953", "O 11.331 2.638 0.263", "O 0.053 1.828 10.736", "O 7.150 11.037 0.314", "O 10.717 9.784 5.881", "O 5.052 5.978 7.649", "O 3.003 6.321 0.539", "O 7.785 3.808 0.971", "O 3.055 3.557 2.630", "O 2.465 1.457 12.602", "O 9.517 8.400 3.583", "O 5.202 1.684 1.677", "O 6.757 5.860 12.145", "O 1.955 12.082 10.241", "O 6.118 9.921 3.238", "O 9.495 0.554 11.868", "O 10.144 5.381 5.356", "O 11.890 10.639 3.111", "O 1.454 0.617 2.252", "O 8.699 7.721 6.740", "O 6.859 1.829 12.001", "O 4.573 2.415 7.442", "O 2.657 11.859 6.939", "O 5.926 3.406 3.622", "O 11.905 1.961 3.498", "O 7.906 5.947 3.221", "O 8.451 1.850 6.315", "O 3.864 0.829 4.798", "O 4.260 12.066 12.507", "O 6.482 3.869 9.735", "O 11.992 4.154 8.939", "O 0.042 7.561 1.125", "O 11.805 11.655 10.562", "O 11.459 12.386 1.003", "O 12.130 8.699 10.704", "O 6.123 7.817 4.987", "O 0.855 10.013 8.502"], "greatest_shear_stress_from_being_held_cubic_GPa": 2.6}, "network_in_r²SCAN": {"percent_of_atoms_by_their_number_of_bonds": {"In": {"4": 6, "5": 44, "6": 50}, "Mg": {"4": 58, "5": 25, "6": 17}, "Zn": {"3": 4, "4": 62, "5": 33}, "O": {"3": 11, "4": 84, "5": 4}}, "bonds'_quartiles_Å": {"In–O": [2.109, 2.157, 2.235], "Mg–O": [1.978, 2.031, 2.082], "Zn–O": [1.955, 2.009, 2.045]}, "percent_of_linked_polyhedra_that_share": {"a corner": 76, "an edge": 24, "a face": 1}, "radius_of_a_cell's_widest_void_to_the_nuclei_Å": 2.5, "Bragg_strength": 0.3, "percent_of_crystal-like_atoms": 18, "mean_Bader_charges_e": {"In": 1.91, "Mg": 1.75, "Zn": 1.28, "O": -1.34}}, "edge_states_in_HSE06": {"highest_filled": {"atoms_that_it_is_spread_over": 13, "percent_on": {"In": 3, "Mg": 1, "Zn": 13, "O": 84}}, "lowest_empty": {"atoms_that_it_is_spread_over": 143, "percent_on": {"In": 31, "Mg": 4, "Zn": 14, "O": 51}}}, "warnings_on_these_values": ["DD-PBE0's ε∞: coarse_field_mesh"], "values": {"gap, in eV": {"r²SCAN": 1.0, "TASK": 1.85, "HSE06": 2.03, "HISS": 2.89, "DD-PBE0": 2.86, "DD-RSH-CAM": 3.64}, "valence edge against a reference at the O atoms, in eV": {"r²SCAN": -10.17, "TASK": -10.66, "HSE06": -10.96, "HISS": -11.96, "DD-PBE0": -11.48, "DD-RSH-CAM": -12.31}, "conduction edge against a reference at the O atoms, in eV": {"r²SCAN": -9.17, "TASK": -8.81, "HSE06": -8.93, "HISS": -9.07, "DD-PBE0": -8.62, "DD-RSH-CAM": -8.67}, "electron's effective mass, in m₀": {"r²SCAN": 0.225, "TASK": 0.284, "HSE06": 0.249}, "optical permittivity ε∞": {"r²SCAN": 4.27, "DD-PBE0": 3.8}, "ions' part of the static permittivity": {"r²SCAN": 8.9}, "density, in g/cm³": {"r²SCAN": 5.99}, "mean In–O bond, in Å": {"r²SCAN": 2.178}, "mean Mg–O bond, in Å": {"r²SCAN": 2.05}, "mean Zn–O bond, in Å": {"r²SCAN": 2.02}, "mean number of bonds of In": {"r²SCAN": 5.44}, "mean number of bonds of Mg": {"r²SCAN": 4.58}, "mean number of bonds of Zn": {"r²SCAN": 4.29}, "mean number of bonds of O": {"r²SCAN": 3.93}}, "ageing_in_r²SCAN": {"trials": 1006, "distinct_lower_forms_found,_summed_over_their_rounds": 19, "lower_forms_taken": 3, "each_cell's_fall_in_energy_eV": [0.67], "like_trials_afterwards_at_random_sites": 24, "falls_of_over_0.04_eV_in_those": []}, "note_on_the_runs": "A run of the ageing, or of its test, holds up to about 50 relaxations, of which only the longest gives the steps and atoms below. A figure in a warning there is one run's.", "run_times": ["anneals by molecular dynamics, and relaxations with a learned potential, and not DFT, 3 runs (162 atoms): 89 to 756 s each on one shared H100.", "r²SCAN relaxation of the atoms and the volume, in our DFT code, 4 runs (162 atoms): 32 to 147 s each on 16 vCPUs (AMD EPYC, Intel Xeon).", "rough r²SCAN relaxations that age the cell, in our DFT code, 336 runs (161 to 163 atoms): 110 to 1,594 s each on 8 vCPUs (AMD EPYC, Intel Xeon).", "r²SCAN relaxations of the ageing's lower forms, in our DFT code, 3 runs (162 atoms): 65 to 452 s each on 16 vCPUs (AMD EPYC, Intel Xeon).", "permittivities by perturbation theory, in r²SCAN and then DD-PBE0, in our DFT code (162 atoms): 77 s on one H100.", "single points in r²SCAN, TASK, HSE06, HISS, DD-PBE0, DD-RSH-CAM, with the search for lower states, in our DFT code (162 atoms): 195 s on one H100.", "effective masses by perturbation theory, in r²SCAN, TASK and HSE06, in our DFT code (162 atoms): 27 s on one H100.", "r²SCAN relaxations that test the cell's ageing, in our DFT code (161 atoms): 1,277 s on 16 vCPUs (AMD EPYC)."]}